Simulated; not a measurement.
{"formula": "CdPa2O6", "space_group": "Immm", "property": "Bader charges", "method": {"name": "r²SCAN, with Bader's analysis of the density", "program": "our DFT code", "known_error": "In our tests on over 100 crystals, our DFT code's and VASP's mean charges of an element differed by 0.01 e in the median, and by about 0.3 e at most, in perchlorates, where our DFT code's match a calculation with all the electrons."}, "notes": ["A Bader charge is not an oxidation state: in a salt it's usually smaller, and in an alloy it also counts how the atoms share the space.", "Our own script averages the atoms' charges, and gives any maximum of the density on a bond between two like atoms of a non-metal or metalloid to those atoms.", "The values leave out spin–orbit coupling.", "The remaining notes are on the crystal's structure and ground state.", "Few compounds of Pa have been made, so a missing competing phase is likelier than usual.", "Where empty 5f levels set the gap, that in r²SCAN can be far narrower than a hybrid functional's, and we haven't tested it against measurement."], "structure": {"cell": {"a": 3.841, "b": 5.385, "c": 11.281}, "sites": [["Cd", "2a", 0, 0, 0], ["Pa", "4i", 0, 0, 0.3365], ["O", "4h", 0, 0.233, 0.5], ["O", "8l", 0, 0.2604, 0.1745]], "relaxed_in": "r²SCAN", "starting_structure": "a guess, made by putting other elements into another crystal's structure, and relaxing or resizing it with learned potentials"}, "values": {"mean_charges_e": {"Cd": 1.42, "Pa": 2.99, "O": -1.23}, "mean_basin_volumes_Å3": {"Cd": 13.6, "Pa": 15.0, "O": 12.2}}, "ground_state": {"method": "r²SCAN", "program": "our DFT code", "energy_above_hull_meV_per_atom": 0, "magnetic_order": "none"}, "run_times": {"this_property": ["Our DFT code, r²SCAN single point with Bader charges (9 atoms, 320 k-points): 19 s on 4 vCPUs (Intel Xeon)."]}}